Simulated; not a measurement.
{"fragment": "AlCl", "formula": "AlCl", "covered_by": "C*, about 9.3 a nm²", "face": "Al₃Ta(110)", "about": "Part of a network of reactions for the thermal atomic layer deposition of Al3Ta on itself. The slab was cut from the crystal at rev-vdW-DF2's lattice (a = 3.846, c = 8.550 Å), and is 8.1 Å thick, with its lowest 57% of atoms held and Al outermost. In rev-vdW-DF2 it had the lowest surface energy of 23 endings of 9 low-index faces that aren't polar, each in its smallest cell, at chemical potentials midway between those of the film's equilibria with its two neighbouring solids. In rev-vdW-DF2's tests of this slab with Cl, CO and an adatom, a finer k-mesh than the energies' moved an energy of adsorption by up to 0.01 eV (0.7%), a wider cell (where the site was the same) by 0.01 eV (0.6%), and more held layers by 0.04 eV (2.3%), where the percentages are of those energies' mean size.", "method": "Plane-wave PAW DFT. rev-vdW-DF2 made the structures and vibrations, from starts that learned potentials proposed, and r²SCAN+rVV10, optB88-vdW and RPBE are single points on those structures. optB88-vdW is close kin to rev-vdW-DF2, so their agreement shows little. RPBE has no dispersion, so it binds large fragments too weakly, to the slab and to each other. A star marks what is adsorbed. Energies are electronic, with no zero-point energy unless they say so. PET-MAD ran with D3 dispersion.", "no_result": "In DFT no start left it on the surface with the layer and the slab whole, and with no bond to a spectator that would count here as another species. That doesn't show that it can't bind.", "run_times": ["a search for a fragment's layers with the learned potential PET-MAD (102 atoms): 2,537 s on 16 vCPUs (AMD EPYC).", "anneals by molecular dynamics, and relaxations with a learned potential, and not DFT (97 atoms): 112 s on one shared H100.", "relaxations with a learned potential, and not DFT, 2 runs (97 to 99 atoms): 1 to 2 s each on one shared H100.", "rev-vdW-DF2 relaxation of a slab, 5 runs (97 to 99 atoms): 92 to 364 s each on 16 vCPUs (AMD EPYC, Intel Xeon).", "rev-vdW-DF2 single point on a slab, with a search for lower electronic states, 3 runs (97 atoms): 45 to 272 s each on 16 vCPUs (AMD EPYC, Intel Xeon).", "a search for a fragment's poses with the learned potential PET-MAD (86 atoms): 132 s on 16 vCPUs (Intel Xeon).", "a search for a fragment's poses among spectators with the learned potential PET-MAD (99 atoms): 1,121 s on 16 vCPUs (Intel Xeon).", "r²SCAN+rVV10 single point on a slab, with a search for lower electronic states (97 atoms): 309 s on 16 vCPUs (Intel Xeon).", "optB88-vdW single point on a slab, with a search for lower electronic states (97 atoms): 51 s on 16 vCPUs (Intel Xeon).", "RPBE single point on a slab, with a search for lower electronic states (97 atoms): 43 s on 16 vCPUs (AMD EPYC)."]}